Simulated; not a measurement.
{"reaction": "Pt(acac)2 + Zn(C2H5)2 → Pt(C2H5)(acac) + Zn(C2H5)(acac)", "what": "Exchange of ligands in the gas: acac on Pt changes places with C2H5 on the Zn of Zn(C2H5)2.", "abbreviations": {"acac": "acetylacetonate, C5H7O2"}, "about": "One reaction of two uncharged molecules in the gas. The first is a precursor for atomic layer or chemical vapour deposition, a fragment of one or the product of its earlier exchanges, and the other a co-reactant, etchant, by-product or radical that it may meet. Such reactions run where doses overlap, and are only analogues of those on a surface. The reaction was listed by rule, so the same pair may react faster in another way, and its molecules may never have been made. Each is taken as a monomer, though some, such as BH3 and many of Al's, dimerise. Formulas show which atoms are joined, and no multiple bonds.", "method": {"program": "PySCF 2.15.1, in Gaussian basis sets with density fitting. Elements beyond Kr have scalar-relativistic core potentials, and lighter ones no relativity.", "search": "The learned potential OrbMol-v2 searched each molecule's shapes, conformers and spins. It sought the path from random guesses with the bonds half made, and by drawing the free molecules together, and followed each saddle down on both sides. Isomers of one complex are taken to interconvert freely.", "structures": "The lowest few forms of each molecule and the lowest path's saddles were relaxed in ωB97X-D3(BJ), in def2-TZVP with def2-SVP on C and H. So were that path's intermediates, and the reactants' complex and the deepest one where the potential binds them by over 34 kJ/mol, in one whole spin. That functional also gave the harmonic vibrations (by finite differences), the dipoles, the Mayer bond orders and the Hirshfeld charges, whose free atoms are spherical, spin-restricted Hartree–Fock ones.", "energies": "Single points on those structures in def2-TZVPD, with no counterpoise correction. ωB97M-V is the main method, and each molecule has the spin that is lowest in it. Open shells are unrestricted, and so is a singlet saddle, pair's complex or molecule with a partly filled d shell, where ωB97X-D3(BJ) finds that lower. Those states were tested for stability only in that functional, from which the others start. The d⁰ molecules of Cr, Ru and Os were tested too, unless a doubt says otherwise, but are taken as open shells only where all four functionals prefer that by 8 kJ/mol or more, since exact exchange favours it. Other singlet molecules are restricted and untested. r²SCAN has no exact exchange, and usually puts barriers too low. Spin–orbit coupling is left out, but for the levels of free O, OH and halogen atoms, which are from separate first-order PBE0 runs in our DFT code.", "thermal_terms": "Ideal gases at 1 bar, of rigid rotors with unscaled harmonic vibrations, each in one conformer. The entropy of modes under about 100 cm⁻¹ is damped by Grimme's formula. All the methods share these terms.", "rates": "Transition-state theory from the free reactants over each saddle, with Eckart's tunnelling. That is in series with their meeting, as hard spheres 5 Å across, and with the products' parting, by detailed balance with such a meeting (or for a single product, with its falling apart at kT/h). They're forward rates, in the limit of high pressure, with any complex in a steady state. An error of 10 kJ/mol changes one eightfold at 300 °C. The shared entropies' error can be tenfold too, and isn't in the spread."}, "known_errors": ["Against measurements on small molecules, ωB97M-V missed three of our five marks. Its reaction enthalpies are off by 7 kJ/mol on average (8%) in 27 cases with no transition metal, which passed, and by 20 (24%) in 14 with one, which missed. Its 16 rates of abstraction are off threefold on average, which passed. Its 12 other rates are off twentyfold, and their changes between like cases by 106%, which missed. The worst are its only two of transition metals: Ti(NMe2)4 with NH3 is ten million times too slow, for no known reason, and Fe(CO)4 with H2, which changes spin, 20,000 times too fast. Its 20 activation energies are off by 7 kJ/mol (42%), which missed. In that order CCSD(T), which lacks that Ti case, is off by 6%, 16%, elevenfold, eightfold and 21%. Four more cases have no calculated rate. Nearly all the rates are of silanes and germanes, and none is of Mo, W, Ru, Rh or Ir, nor of an exchange between centres, a silylation, an addition to an oxo or a transfer of O.", "In 47 random cases with a rate, most of them small, a separate search from other random starts gave one over ten times higher in 1 (2%), by 300,000 times, and over ten times lower in 2.", "DFT refines only the potential's lowest saddle for a stage, unless that fails. "], "molecules": {"Pt(acac)2": {"spin": "singlet", "reacting_bonds": ["Pt–O 1.99 Å, order 0.60; summed over that group's 2 donor atoms, 1.21"], "charges_e": ["Pt +0.34"], "dipole_D": 0.0, "symmetry_number": 4}, "Zn(C2H5)2": {"spin": "singlet", "reacting_bonds": ["Zn–C 1.96 Å, order 0.97"], "charges_e": ["Zn +0.48"], "dipole_D": 0.13, "symmetry_number": 2}, "Pt(C2H5)(acac)": {"spin": "singlet", "reacting_bonds": ["Pt–C 2.01 Å, order 0.95"], "charges_e": ["Pt +0.25"], "dipole_D": 0.42, "symmetry_number": 1}, "Zn(C2H5)(acac)": {"spin": "singlet", "reacting_bonds": ["Zn–O 1.95 Å, order 0.51; summed over that group's 2 donor atoms, 1.01"], "charges_e": ["Zn +0.51"], "dipole_D": 3.21, "symmetry_number": 1}}, "reaction_enthalpy_at_298_K_kJ_mol": {"ωB97M-V": -29.0, "PW6B95-D3(BJ)": -30.4, "PBE0-D3(BJ)": -27.8, "r²SCAN-D4": -23.9, "range": "6.5 kJ/mol, 23% of their mean size", "signs": "agree"}, "of_which_zero_point_kJ_mol": -6.4, "reaction_entropy_at_298_K_J_mol_K": 19.5, "ωB97M-V_reaction_free_energy_at_1_bar_kJ_mol": {"100 °C": -36.5, "200 °C": -38.8, "300 °C": -41.2, "400 °C": -43.7}, "paths": [{"whole_spin": "singlet", "tries": 360, "path": "The lowest found. A lower one may exist.", "stages": [{"saddle_between": "the reactants' complex and the products' complex, by descents in DFT", "imaginary_mode_cm-1": "203i", "enthalpy_over_the_free_reactants_at_298_K_kJ_mol": {"ωB97M-V": 74.8, "PW6B95-D3(BJ)": 77.1, "PBE0-D3(BJ)": 83.0, "r²SCAN-D4": 76.1, "range": "8.2 kJ/mol, 11% of their mean size", "signs": "agree"}, "of_which_zero_point_kJ_mol": -2.3, "entropy_at_298_K_J_mol_K": -177.3, "parting": ["Pt–O 1.99 Å, order 0.60; summed over that group's 2 donor atoms, 0.75", "Zn–C 2.03 Å, order 0.84"], "forming": ["Pt–C 2.64 Å, order 0.17", "Zn–O 2.25 Å, order 0.13"], "charge_on_the_first_reactants_atoms_e": 0.11, "structure_Å": "Pt 0.00 0.00 0.00; C -1.74 -1.16 -3.71; H -2.76 -1.41 -4.02; H -1.07 -2.01 -3.89; H -1.37 -0.32 -4.33; C -1.66 -0.76 -2.26; O -0.47 -0.49 -1.87; C -2.81 -0.72 -1.47; H -3.75 -0.98 -1.96; C -2.88 -0.37 -0.10; C -4.22 -0.36 0.59; H -4.19 -1.06 1.43; H -5.04 -0.63 -0.09; H -4.40 0.64 1.01; O -1.91 -0.04 0.65; C 1.35 0.46 4.02; H 1.61 1.53 3.99; H 2.07 -0.07 4.66; H 0.34 0.37 4.43; C 1.35 -0.08 2.60; O 0.48 0.50 1.86; C 2.28 -1.08 2.26; H 2.92 -1.41 3.08; C 2.53 -1.66 1.00; C 3.67 -2.64 0.87; H 4.19 -2.83 1.82; H 3.28 -3.59 0.47; H 4.39 -2.25 0.13; O 1.89 -1.43 -0.06; Zn 1.97 -0.20 -1.95; C 2.48 -1.39 -3.43; H 3.55 -1.31 -3.66; H 1.96 -1.06 -4.34; C 2.12 -2.86 -3.13; H 2.67 -3.23 -2.25; H 1.05 -2.97 -2.90; H 2.35 -3.53 -3.97; C 1.92 1.56 -0.94; H 1.09 2.01 -0.37; H 1.95 2.20 -1.84; C 3.22 1.69 -0.14; H 3.18 1.10 0.79; H 4.10 1.33 -0.71; H 3.43 2.74 0.15"}], "lowest_complexes_found": [{"what": "the products' complex", "enthalpy_over_the_free_reactants_at_298_K_kJ_mol": {"ωB97M-V": -124.8, "PW6B95-D3(BJ)": -123.0, "PBE0-D3(BJ)": -117.4, "r²SCAN-D4": -123.8, "range": "7.4 kJ/mol, 6% of their mean size", "signs": "agree"}, "entropy_at_298_K_J_mol_K": -182.9, "parting": ["Pt–O 2.06 Å, order 0.32", "Zn–C 4.49 Å, order 0.00"], "forming": ["Pt–C 2.02 Å, order 1.03", "Zn–O 1.99 Å, order 0.46; summed over that group's 2 donor atoms, 0.76"], "other_bonds_between_the_two": ["O–Zn 2.17 Å, order 0.21"], "charge_on_the_first_reactants_atoms_e": 0.02}, {"what": "the reactants' complex", "enthalpy_over_the_free_reactants_at_298_K_kJ_mol": {"ωB97M-V": -58.1, "PW6B95-D3(BJ)": -53.4, "PBE0-D3(BJ)": -50.5, "r²SCAN-D4": -54.2, "range": "7.6 kJ/mol, 14% of their mean size", "signs": "agree"}, "entropy_at_298_K_J_mol_K": -174.2, "parting": ["Pt–O 1.98 Å, order 0.53; summed over that group's 2 donor atoms, 1.14", "Zn–C 1.98 Å, order 0.97"], "forming": ["Pt–C 4.32 Å, order 0.00", "Zn–O 2.42 Å, order 0.06"], "charge_on_the_first_reactants_atoms_e": 0.25}]}], "rates": {"°C": [100, 200, 300, 400], "log10_rate_constant_cm3_per_molecule_and_s": {"ωB97M-V": [-26.3, -24.0, -22.5, -21.5], "PW6B95-D3(BJ)": [-26.6, -24.3, -22.7, -21.6], "PBE0-D3(BJ)": [-27.4, -24.9, -23.3, -22.1], "r²SCAN-D4": [-26.5, -24.2, -22.7, -21.6], "range": [1.1, 0.9, 0.8, 0.6]}, "ωB97M-V_log10_chance_per_collision": [-16.6, -14.4, -13.0, -11.9], "ωB97M-V_limited_at_300_°C_by": "a saddle", "ωB97M-V_tunnelling_factor_at_the_highest_saddle": [1.0, 1.0, 1.0, 1.0]}, "doubts": ["Some of these results are doubtful; see the notes after them."], "notes_on_the_results": {"doubts": ["In ωB97X-D3(BJ) Pt(C2H5)(acac) has a singlet form at least 50 kJ/mol lower, in which one C–H bond has parted, so it may not last."]}, "run_times": ["search over shapes, conformers and spins, with the learned potential OrbMol-v2 (29 atoms): 145 s on 16 vCPUs (AMD EPYC).", "ωB97X-D3(BJ) relaxations and vibrations, and single points in four functionals, in PySCF (29 atoms): 3,255 s on 16 vCPUs (AMD EPYC).", "search over shapes, conformers and spins, with the learned potential OrbMol-v2, 3 runs (15 to 22 atoms): 30 to 74 s each on 4 vCPUs (AMD EPYC, Intel Xeon).", "ωB97X-D3(BJ) relaxations and vibrations, and single points in four functionals, in PySCF, 3 runs (15 to 22 atoms): 303 to 2,229 s each on 8 vCPUs (AMD EPYC).", "search for a reaction's path, with the learned potential OrbMol-v2 (44 atoms): 3,586 s on 16 vCPUs (AMD EPYC).", "ωB97X-D3(BJ) saddle search and vibrations, and single points in four functionals, in PySCF (44 atoms): 31,335 s on 32 vCPUs (AMD EPYC).", "ωB97X-D3(BJ) relaxation of a complex, its vibrations, and single points in four functionals, in PySCF, 2 runs (44 atoms): 13,697 to 17,525 s each on 32 vCPUs (AMD EPYC).", "search for a reaction's path, with the learned potential OrbMol-v2 (44 atoms): 2,865 s on 32 vCPUs (Intel Xeon)."]}